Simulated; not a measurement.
{"series": "Local modes of Be_Ga–Si_Ga(0) across hosts", "what_changes": "the host", "about": "These values are gathered from the members' own records, and the series may have further members that aren't given here. A pair of members is compared in the methods that have both. The methods disagree on it if two put it in opposite orders, each by more than any stated margin, and it's otherwise too close to tell if one is within that margin. Signs are counted likewise. A percentage is null where the mean size is within the margin. Agreement between methods doesn't show that they're right.", "quantities": [{"quantity": "the harmonic wavenumber of the highest local vibrational mode of the defect's light atoms and their neighbours, in cm⁻¹", "methods_and_checks": ["Plane-wave PAW DFT in VASP, by finite displacements, in cells of 64 to 224 sites. Each method relaxes the defect itself, on one fixed lattice. A mode counts as local only outside the host's phonon bands, so a defect with none may still vibrate faster than one whose mode lies in a gap between them. Another method's value is for the mode that is highest in r²SCAN, though it may not be that method's own highest. It's r²SCAN's value times their ratio, which may be from a smaller cell or fewer k-points. A small v is a vacancy. For modes of heavier atoms, r²SCAN passed a check against 45 measured lines in semiconductors, with none in an oxide. It found no mode for one. Its harmonic values of the rest were 2.0% off on average and 9% at worst, and its changes between defects in one host were 8% off, with the right sign in 269 of the 270 that were over 3%. HSE06 was about 2% off, and PBEsol and RPBE 3 to 4% too low."], "members": [{"member": "wurtzite GaN", "note": "In r²SCAN it lies 9% above the host's phonon bands. The light atom with the largest share is Si (24%), which is nearest to N at 1.76 Å and N at 1.78 Å.", "r²SCAN": 810.0, "HSE06": 817.0, "PBEsol": 785.0, "RPBE": 797.0}, {"member": "zinc-blende GaAs", "note": "In r²SCAN it lies 69% above the host's phonon bands. The light atom with the largest share is Be (93%), which is nearest to As at 2.28 Å and As at 2.28 Å.", "r²SCAN": 483.0, "HSE06": 482.0, "PBEsol": 479.0, "RPBE": 514.0}, {"member": "β-Ga₂O₃", "note": "In r²SCAN it lies 12% above the host's phonon bands. The light atom with the largest share is Si (41%), which is nearest to O at 1.64 Å and O at 1.65 Å.", "r²SCAN": 904.0, "HSE06": 912.0, "PBEsol": 882.0, "RPBE": 892.0}], "agreement": {"margin": 10.0, "all methods": {"on_each_member's_sign": {"agree": 3, "disagree": 0}, "on_each_pair's_order": {"agree": 3, "disagree": 0}}, "HSE06 against r²SCAN": {"on_each_member's_sign": {"agree": 3, "disagree": 0}, "on_each_pair's_order": {"agree": 3, "disagree": 0}, "mean_difference": 4.67, "mean_absolute_difference_as_percent_of_the_mean_size": 0.7, "mean_absolute_difference_in_changes_between_members_as_percent_of_their_mean_size": 2.1}, "PBEsol against r²SCAN": {"on_each_member's_sign": {"agree": 3, "disagree": 0}, "on_each_pair's_order": {"agree": 3, "disagree": 0}, "mean_difference": -17.0, "mean_absolute_difference_as_percent_of_the_mean_size": 2.3, "mean_absolute_difference_in_changes_between_members_as_percent_of_their_mean_size": 5.0}, "RPBE against r²SCAN": {"on_each_member's_sign": {"agree": 3, "disagree": 0}, "on_each_pair's_order": {"agree": 3, "disagree": 0}, "mean_difference": 2.0, "mean_absolute_difference_as_percent_of_the_mean_size": 2.5, "mean_absolute_difference_in_changes_between_members_as_percent_of_their_mean_size": 10.5}}}]}